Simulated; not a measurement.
{"material": "I-42d MgSiAs₂(101) on F-43m ZnSe(110)", "family": "junctions of semiconductors and insulators", "design": {"substrate": "ZnSe", "film": "MgSiAs2", "fit": 1}, "method": "One abrupt interface between two stoichiometric slabs in vacuum, at 0 K, with the film strained to the substrate. Indices are on the axes of each space group's standard setting. Each crystal was relaxed beforehand in r²SCAN+rVV10 in VASP. The learned potential PET-MAD ranked its faces and endings, and with D3 chose the arrangement, and but for magnetic metals and some other magnets set the film's thinning and inner displacements and each slab's far face, which DFT holds as they are. r²SCAN+rVV10 in our DFT code (PAW, 480 eV, dipole correction) relaxed up to 6 Å on each side of the interface, and the same atoms of each slab alone, for up to three pairs of endings. The values are those of the pair with the highest work of separation less the cost of its two cuts, which is the potential's less what the bare slabs gain in DFT. Band edges are those of the unstrained bulk crystals in HSE06, plus any spin–orbit shift from r²SCAN in VASP, lined up by the atoms' potentials in each slab's middle, and followed to the interface along any field there.", "check_against_measurements": {"summary": "The valence offsets were compared with published measurements on 103 pairs, whatever face was measured, and the conduction offsets on 40, many of them derived from measured gaps. They were 0.91 and 0.93 eV off (root mean square). Half of the valence offsets were within 0.38 eV, but 19 missed by over 1 eV, and the worst by 3.9 eV. Sorted afterwards, those with a face that is said to be made neutral by a partly filled plane, or with a warning of a field, did no better than predicting no change, and those with a gap of over 6 eV were about 1.2 eV off. The work and the dipole are unchecked. About a fifth of the library was added after this comparison: most of its magnets, ordered alloys and semimetals, every crystal of over 24 atoms, and those with Pr, Nd or a noble gas.", "properties": {"valence offset": {"bar": "missed, with a mean error in a change of 0.92 eV, against a bar of 0.35 and 1.76 for predicting no change", "least_change_taken_as_resolved": "0.95 eV"}, "conduction offset": {"bar": "missed, with a mean error in a change of 0.70 eV, against a bar of 0.35 and 1.42 for predicting no change", "least_change_taken_as_resolved": "0.95 eV"}}}, "known_limit": "Our DFT code often warns that a k-mesh, which is shifted off Γ, lacks the crystal's symmetry. For 107 bulk crystals with that warning, the HSE06 gaps were within 0.1 eV of VASP's. Its effect on the slabs is untested.", "warnings": ["Nothing tests how far the two crystals would react in time, or whether this interface could be grown. Other faces, endings or oxygen contents can give very different values."], "caution": "Some of these results are doubtful; see the notes after them.", "substrate": {"formula": "ZnSe", "space_group": "F-43m", "lattice_lengths_A": [5.645, 5.645, 5.645], "face": "(110)", "cells_in_the_ending": 1, "outer_planes_before_relaxing": "ZnSe, ZnSe at 2.0 Å", "on_the_relaxed_bare_face": "each element's outermost atom lies at a depth of 0.0 Å for Se and 0.6 Å for Zn", "hse06_gap_eV": 2.34, "r2scan_rvv10_gap_without_spin_orbit_coupling_eV": 1.87, "spin_orbit_coupling_included": true, "bare_ionisation_energy_eV": 6.18, "bare_electron_affinity_eV": 3.84}, "film": {"formula": "MgSiAs2", "space_group": "I-42d", "lattice_lengths_A": [5.901, 5.901, 10.67], "face": "(101)", "cells_in_the_ending": 2, "outer_planes_before_relaxing": "Mg, As at 0.6 Å, Mg at 1.3 Å, As₂ at 2.1 Å", "on_the_relaxed_bare_face": "each element's outermost atom lies at a depth of 0.0 Å for As, 0.7 Å for Mg and 2.1 Å for Si", "note": "The lattice lengths are the unstrained crystal's, and the bare levels the strained film's.", "hse06_gap_eV": 1.76, "r2scan_rvv10_gap_without_spin_orbit_coupling_eV": 1.47, "spin_orbit_coupling_included": true, "bare_ionisation_energy_eV": 5.13, "bare_electron_affinity_eV": 3.37}, "fit": "2 cells of MgSiAs₂(101) on 3 of ZnSe(110), with [010] along [001], in 67.6 Å² and 140 atoms; the film is strained by −1.8% and −4.3% in the plane and +2.5% along its normal", "values": {"valence_offset_eV": 1.01, "conduction_offset_eV": 0.43, "work_of_separation_J_per_m2": 0.72, "shortest_distance_across_A": 2.36, "interface_dipole_eV": -0.04, "alignment": "staggered (type II), with the lower conduction edge in ZnSe and the higher valence edge in MgSiAs₂"}, "standard_errors": {"work_of_separation_J_per_m2": 0.02, "valence_offset_eV": 0.13, "conduction_offset_eV": 0.13, "interface_dipole_eV": 0.32, "shortest_distance_across_A": 0.07}, "definitions": {"valence_offset_eV": "The film's valence edge less the substrate's.", "conduction_offset_eV": "The film's conduction edge less the substrate's.", "work_of_separation_J_per_m2": "The energy to part the interface into two relaxed slabs, with the film still strained.", "shortest_distance_across_A": "The shortest distance between an atom of the substrate and one of the film.", "interface_dipole_eV": "How far joining raises the film's levels against the substrate's, from where a common vacuum level puts them.", "standard_errors": "Rough allowances for tied endings, a field in a slab, charge in r²SCAN's bands or a semimetal's gap on the k-mesh. They aren't statistical, and leave out the method's own error."}, "search": ["the learned potential PET-MAD, with D3's dispersion, relaxed 32 placings of 2 pairs of endings, and has a work of separation of 0.77 J/m² for this one", "ZnSe ends, before relaxing and in one cell of its face, in ZnSe, ZnSe at 2.0 Å", "MgSiAs₂(101) is made neutral by a partly filled outer plane, and ends, before relaxing and in 2 cells of its face, in Mg, As at 0.6 Å, Mg at 1.3 Å, As₂ at 2.1 Å"], "other_endings": ["in the same DFT with MgSiAs₂ ending in As, Mg₂ at 0.6 Å, As₂ at 1.5 Å, Si₂ at 1.9 Å, which ranks 0.02 J/m² behind: valence offset +0.76 eV, conduction offset +0.18 eV, dipole −0.69 eV and work of separation 0.67 J/m², with a bare ionisation energy of 4.73 eV for MgSiAs₂ and Mg–Se nearest across (its joined cell's furthest atom, of As, moved 1.24 Å; less sure, for a rearranged joined cell)", "another pair of endings ties with the first, in this ranking or in the potential's alone, so its values could have come first"], "bonding": "shortest distance across 2.36 Å (As–Zn, the film's atom first); contacts within 1.17 times their covalent radii and 0.7 Å of both atoms' shortest: As–Zn 1.5 per nm² at 2.36 Å, Mg–Se 3.0 per nm² at 2.59–2.63 Å", "structure": {"cell_A": [[0.0, 5.645, 0.0], [-11.974, 0.0, 0.0], [0.0, 0.0, 60.48]], "symbols": "Zn Se Zn Se Zn Se Zn Se Zn Se Zn Se Zn Se Zn Se Zn Se Zn Se Zn Se Zn Se Zn Se Zn Se Zn Se Zn Se Zn Se Zn Se Zn Se Zn Se Zn Se Zn Se Zn Se Zn Se Zn Se Zn Se Zn Se Zn Se Zn Se Zn Se Mg As Mg As As Si Si As As Si Si As As Mg Mg As As Mg Mg As As Si Si As As Si Si As As Mg Mg As As Mg Mg As As Si Si As As Si Si As As Mg Mg As As Mg Mg As As Si Si As As Si Si As As Mg Mg As As Mg Mg As As Si Si As As Si Si As As Mg As Mg", "substrate_atoms": 60, "positions_from_the_learned_potential_A": [[-5.99, 3.24, 7.6], [-3.99, 4.36, 6.97], [-7.98, 5.63, 9.04], [-5.99, 1.41, 9.14], [-5.99, 2.83, 11.14], [-7.98, 4.25, 11.1], [-7.98, 0.0, 13.11], [-5.99, 1.41, 13.11], [-5.99, 2.82, 15.11], [-7.98, 4.23, 15.11], [-7.98, 0.0, 17.1], [-5.99, 1.41, 17.1], [-5.99, 2.82, 19.1], [-7.98, 4.23, 19.1], [-8.01, 0.02, 21.06], [-5.98, 1.4, 21.06], [-6.05, 2.86, 22.99], [-8.0, 4.28, 23.07], [-7.96, 5.61, 25.15], [-5.96, 1.44, 24.93], [-2.0, 3.24, 7.6], [-0.0, 4.36, 6.97], [-3.99, 5.63, 9.04], [-2.0, 1.41, 9.14], [-1.99, 2.83, 11.14], [-3.99, 4.25, 11.1], [-3.99, 0.0, 13.11], [-2.0, 1.41, 13.11], [-2.0, 2.82, 15.11], [-3.99, 4.23, 15.11], [-3.99, 0.0, 17.1], [-2.0, 1.41, 17.1], [-2.0, 2.82, 19.1], [-3.99, 4.23, 19.1], [-3.97, 0.0, 21.06], [-1.98, 1.42, 21.13], [-1.98, 2.77, 23.19], [-3.97, 4.19, 23.05], [-3.88, 0.35, 24.58], [-2.0, 1.55, 25.33], [-9.98, 3.24, 7.6], [-7.99, 4.36, 6.97], [-11.97, 5.63, 9.04], [-9.98, 1.41, 9.14], [-9.98, 2.83, 11.14], [-11.97, 4.25, 11.1], [0.0, 0.0, 13.11], [-9.98, 1.41, 13.11], [-9.98, 2.82, 15.11], [0.0, 4.23, 15.11], [0.0, 0.0, 17.1], [-9.98, 1.41, 17.1], [-9.98, 2.82, 19.1], [0.0, 4.23, 19.1], [-0.0, 5.63, 21.08], [-10.0, 1.43, 21.12], [-9.94, 2.82, 23.14], [-0.0, 4.21, 23.11], [-0.09, 0.27, 24.77], [-9.99, 1.4, 25.14], [-6.44, 0.47, 52.68], [-4.36, 1.64, 53.51], [-2.69, 0.14, 52.28], [-6.73, 3.78, 51.67], [-0.35, 1.3, 51.91], [-4.73, 2.58, 51.42], [-10.75, 5.64, 50.87], [-8.69, 0.99, 50.92], [-2.89, 3.81, 50.62], [-7.01, 5.27, 49.9], [-1.03, 2.55, 50.02], [-5.27, 1.17, 49.55], [-11.16, 3.89, 49.47], [-3.35, 5.37, 48.61], [-9.17, 2.42, 48.74], [-7.44, 4.13, 47.93], [-1.42, 1.33, 48.01], [-5.54, 2.51, 47.34], [-11.53, 5.33, 47.34], [-3.61, 3.97, 46.46], [-9.6, 1.14, 46.46], [-1.85, 2.53, 46.02], [-7.84, 5.35, 46.02], [-5.99, 0.95, 45.35], [-0.01, 3.78, 45.35], [-4.16, 5.35, 44.66], [-10.14, 2.53, 44.66], [-2.39, 1.14, 44.22], [-8.38, 3.96, 44.22], [-0.47, 5.33, 43.34], [-6.46, 2.51, 43.34], [-4.6, 4.15, 42.7], [-10.58, 1.32, 42.7], [-2.73, 2.51, 42.05], [-8.72, 5.33, 42.05], [-0.81, 3.97, 41.17], [-6.79, 1.14, 41.17], [-11.02, 2.53, 40.72], [-5.04, 5.35, 40.72], [-3.19, 0.95, 40.05], [-9.18, 3.78, 40.05], [-1.35, 5.35, 39.37], [-7.34, 2.53, 39.37], [-11.56, 1.14, 38.93], [-5.58, 3.96, 38.93], [-9.64, 5.33, 38.05], [-3.65, 2.51, 38.05], [-1.79, 4.15, 37.4], [-7.78, 1.32, 37.4], [-11.9, 2.51, 36.76], [-5.92, 5.33, 36.76], [-9.98, 3.97, 35.88], [-3.99, 1.14, 35.88], [-8.22, 2.53, 35.43], [-2.23, 5.35, 35.43], [-0.39, 0.95, 34.76], [-6.37, 3.78, 34.76], [-10.52, 5.35, 34.08], [-4.53, 2.53, 34.08], [-8.76, 1.14, 33.63], [-2.77, 3.96, 33.63], [-6.83, 5.33, 32.76], [-0.85, 2.51, 32.76], [-10.98, 4.16, 32.07], [-4.89, 1.3, 32.17], [-9.14, 2.48, 31.46], [-3.21, 5.22, 31.28], [-7.15, 3.89, 30.7], [-1.18, 1.05, 30.6], [-5.36, 2.47, 30.23], [-11.33, 5.32, 30.02], [-9.5, 0.97, 29.42], [-3.7, 3.76, 29.07], [-7.59, 5.33, 28.91], [-1.65, 2.74, 29.13], [-5.58, 0.82, 28.65], [-0.07, 4.09, 28.11], [-9.95, 2.64, 27.44], [-7.87, 4.1, 26.99], [-5.69, 2.82, 27.1]], "relaxed_positions_A": [[-5.99, 3.24, 7.6], [-3.99, 4.36, 6.97], [-7.98, 5.63, 9.04], [-5.99, 1.41, 9.14], [-5.99, 2.83, 11.14], [-7.98, 4.25, 11.1], [-7.98, 0.0, 13.11], [-5.99, 1.41, 13.11], [-5.99, 2.82, 15.11], [-7.98, 4.23, 15.11], [-7.98, 0.0, 17.1], [-5.99, 1.41, 17.1], [-5.99, 2.82, 19.1], [-7.98, 4.23, 19.1], [-8.01, 0.02, 21.07], [-5.98, 1.4, 21.05], [-6.06, 2.87, 23.0], [-8.01, 4.29, 23.06], [-7.98, 5.61, 25.17], [-5.97, 1.44, 24.93], [-2.0, 3.24, 7.6], [-0.0, 4.36, 6.97], [-3.99, 5.63, 9.04], [-2.0, 1.41, 9.14], [-1.99, 2.83, 11.14], [-3.99, 4.25, 11.1], [-3.99, 0.0, 13.11], [-2.0, 1.41, 13.11], [-2.0, 2.82, 15.11], [-3.99, 4.23, 15.11], [-3.99, 0.0, 17.1], [-2.0, 1.41, 17.1], [-2.0, 2.82, 19.1], [-3.99, 4.23, 19.1], [-3.97, 0.01, 21.07], [-1.98, 1.43, 21.13], [-1.97, 2.76, 23.21], [-3.97, 4.19, 23.04], [-3.9, 0.35, 24.58], [-2.01, 1.54, 25.34], [-9.98, 3.24, 7.6], [-7.99, 4.36, 6.97], [-11.97, 5.63, 9.04], [-9.98, 1.41, 9.14], [-9.98, 2.83, 11.14], [-11.97, 4.25, 11.1], [0.0, 0.0, 13.11], [-9.98, 1.41, 13.11], [-9.98, 2.82, 15.11], [0.0, 4.23, 15.11], [0.0, 0.0, 17.1], [-9.98, 1.41, 17.1], [-9.98, 2.82, 19.1], [0.0, 4.23, 19.1], [-0.0, 5.63, 21.1], [-10.0, 1.43, 21.11], [-9.94, 2.82, 23.15], [-0.01, 4.21, 23.12], [-0.08, 0.27, 24.81], [-9.99, 1.42, 25.14], [-6.43, 0.46, 52.7], [-4.35, 1.63, 53.53], [-2.68, 0.14, 52.29], [-6.72, 3.77, 51.69], [-0.34, 1.3, 51.93], [-4.72, 2.57, 51.44], [-10.74, 5.63, 50.89], [-8.69, 0.98, 50.93], [-2.88, 3.81, 50.63], [-7.0, 5.27, 49.92], [-1.02, 2.54, 50.04], [-5.26, 1.17, 49.56], [-11.15, 3.89, 49.49], [-3.34, 5.37, 48.63], [-9.16, 2.42, 48.76], [-7.43, 4.12, 47.95], [-1.41, 1.33, 48.03], [-5.53, 2.51, 47.36], [-11.52, 5.33, 47.36], [-3.6, 3.96, 46.48], [-9.59, 1.14, 46.48], [-1.84, 2.52, 46.04], [-7.83, 5.34, 46.04], [-5.99, 0.95, 45.36], [0.0, 3.77, 45.36], [-4.15, 5.34, 44.68], [-10.13, 2.52, 44.68], [-2.38, 1.14, 44.24], [-8.37, 3.96, 44.24], [-0.46, 5.32, 43.36], [-6.45, 2.5, 43.36], [-4.59, 4.14, 42.71], [-10.57, 1.32, 42.71], [-2.72, 2.51, 42.07], [-8.71, 5.33, 42.07], [-0.8, 3.96, 41.19], [-6.78, 1.14, 41.19], [-11.01, 2.52, 40.74], [-5.03, 5.34, 40.74], [-3.18, 0.95, 40.07], [-9.17, 3.77, 40.07], [-1.34, 5.34, 39.39], [-7.33, 2.52, 39.39], [-11.55, 1.14, 38.95], [-5.57, 3.96, 38.95], [-9.63, 5.32, 38.07], [-3.64, 2.5, 38.07], [-1.78, 4.14, 37.42], [-7.77, 1.32, 37.42], [-11.89, 2.51, 36.78], [-5.91, 5.33, 36.78], [-9.97, 3.96, 35.89], [-3.98, 1.14, 35.89], [-8.21, 2.52, 35.45], [-2.22, 5.34, 35.45], [-0.38, 0.95, 34.78], [-6.36, 3.77, 34.78], [-10.51, 5.34, 34.1], [-4.52, 2.52, 34.1], [-8.75, 1.14, 33.65], [-2.76, 3.96, 33.65], [-6.82, 5.32, 32.78], [-0.84, 2.5, 32.78], [-10.97, 4.15, 32.08], [-4.89, 1.29, 32.18], [-9.13, 2.47, 31.48], [-3.19, 5.21, 31.32], [-7.16, 3.88, 30.71], [-1.17, 1.05, 30.59], [-5.35, 2.47, 30.24], [-11.31, 5.32, 30.04], [-9.49, 0.98, 29.41], [-3.69, 3.77, 29.09], [-7.59, 5.33, 28.93], [-1.64, 2.74, 29.13], [-5.57, 0.82, 28.66], [-0.07, 4.11, 28.11], [-9.96, 2.64, 27.46], [-7.88, 4.11, 26.99], [-5.7, 2.81, 27.11]], "largest_force_eV_per_A": 0.029}, "notes_on_the_results": {"warnings": ["MgSiAs₂'s bare levels, and so the dipole, are those of its partly filled plane, and may be far from a real surface's. So may the line-up, where the crystals hardly bond.", "Alone, the slab of MgSiAs₂ has rearranged, moving an atom of Mg by 1.4 Å, much as in the joined cell. Its bare levels are that slab's, and the work is measured against it."]}, "run_times": ["structure search with the learned potential PET-MAD and D3 (140 atoms): 512 s on 16 vCPUs (AMD EPYC).", "r²SCAN+rVV10 potentials and edges of a bulk crystal in our DFT code, 2 runs (2 to 8 atoms): 5 to 14 s each on 16 vCPUs (Intel Xeon).", "HSE06 band edges of a bulk crystal in our DFT code, 2 runs (2 to 8 atoms): 6 to 16 s each on 16 vCPUs (AMD EPYC).", "r²SCAN+rVV10 relaxation of a slab in our DFT code, 5 runs (60 to 140 atoms): 32 to 338 s each on 16 vCPUs (AMD EPYC, Intel Xeon).", "r²SCAN+rVV10 single point of a slab in our DFT code, 5 runs (60 to 140 atoms): 57 to 286 s each on 16 vCPUs (AMD EPYC, Intel Xeon)."]}